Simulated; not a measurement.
{"formula": "Ra3UO6", "space_group": "P2_1/c", "property": "orbital make-up of the electronic states", "method": {"name": "r²SCAN, with Löwdin's projections of the states", "program": "our DFT code", "known_error": "In our tests on 61 crystals, our DFT code and VASP agreed within 0.05 eV on a centre and 1 point on a share nine times in ten, but another choice of orbitals often changes a share by 10 to 60% of itself, and typically moves a centre by 0.1 eV, or by 0.3 for an early metal's d and 0.7 for a metal's p."}, "notes": ["Our DFT code projects the states on free atoms' orbitals, made orthogonal by Löwdin's method, and our own script averages over energy, so counts and shares are approximate.", "A shell's centre is the mean energy of the middle 80% of its filled states, over all its element's atoms, and its marks are the means around their 10% and 90% points. Its count includes its share of the bonds, so a formally empty shell has one too.", "What a shell has below the lowest energy that is counted, as in the 2s bands of N, O and F, is left out, so its count can be short.", "Energies are from the valence-band top, and states are counted down to −12 eV. A shell may have gaps between its marks, so its centre is a mean and needn't be a level. Weight in a distant band can pull a mark far out, and the centre too.", "In reality the 5f states of U are much changed by spin–orbit coupling and by correlation, which are left out, so their figures are only a rough guide.", "The shares of the highest filled and the lowest empty state are means over any states that are degenerate with them. Those within 0.3 eV can differ, since a flatter band nearby can outweigh that state.", "The rest of the states lies in shells that aren't named, such as most elements' outer s, or in no orbital, as between the atoms. Most metals' empty p shells aren't projected on, so their neighbours' counts and shares take in part of that weight.", "The empty d shell of Ra is projected on for the shares, and not for the counts.", "The d shells of Ra and U are wide enough to take in part of the neighbours' states, so their weight in the filled states can be too high.", "The remaining notes are on the crystal's structure and ground state.", "Nearly all the compounds of Ra from which the hull is built are copies of like elements' compounds, so a missing competing phase is likelier than usual.", "Where empty 5f levels set the gap, that in r²SCAN can be far narrower than a hybrid functional's, and we haven't tested it against measurement.", "With spin–orbit coupling a gap in r²SCAN is usually too narrow, so it needn't be nearer the real one than the gap without."], "structure": {"cell": {"a": 6.475, "b": 6.631, "c": 11.303, "beta": 125.39}, "sites": [["Ra", "2a", 0, 0, 0], ["Ra", "4e", 0.2366, 0.0374, 0.7472], ["U", "2d", 0.5, 0, 0.5], ["O", "4e", 0.197, 0.1758, 0.4572], ["O", "4e", 0.2609, 0.7454, 0.4332], ["O", "4e", 0.3866, 0.0499, 0.2866]], "relaxed_in": "r²SCAN", "starting_structure": "a guess, made by putting other elements into another crystal's structure, with its cell estimated from like compounds, by learned potentials and a fit to DFT's volumes"}, "values": {"filled_shells": {"U 6d": {"electrons_per_atom": 1.8, "centre_eV": -2.72, "lower_mark_eV": -4.9, "upper_mark_eV": -2.3}, "U 5f": {"electrons_per_atom": 2.5, "centre_eV": -1.57, "lower_mark_eV": -2.2, "upper_mark_eV": -0.4}, "O 2p": {"electrons_per_atom": 5.0, "centre_eV": -1.62, "lower_mark_eV": -2.9, "upper_mark_eV": -0.4}}, "shares_within_0.3_eV_of_the_valence_band_top_percent": {"O 2p": 79, "U 5f": 7, "Ra 6d": 3, "the rest": 10}, "shares_within_0.3_eV_of_the_conduction_band_bottom_percent": {"U 5f": 99, "Ra 6d": 1}, "shares_of_the_highest_filled_state_percent": {"O 2p": 77, "U 5f": 8, "Ra 6d": 2, "the rest": 12}, "shares_of_the_lowest_empty_state_percent": {"U 5f": 97, "Ra 6d": 2}}, "ground_state": {"method": "r²SCAN", "program": "our DFT code", "energy_above_hull_meV_per_atom": 0, "magnetic_order": "none"}, "run_times": {"this_property": ["Our DFT code, r²SCAN single point with density of states, 2 runs (20 atoms, 48 k-points, 486-point k-mesh for the density of states): 97 s to 2.1 min each on 16 vCPUs (Intel Xeon).", "Of these, the runs added for the analysis of the shells (methods run: r²SCAN) used 26 vCPU-minutes.", "Of these, the runs added for the analysis of the band edges (methods run: r²SCAN) used 34 vCPU-minutes.", "A calculation may also rest on runs that weren't added for it."]}}